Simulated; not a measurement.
{"formula": "Y2WIr3", "space_group": "P6_3/mmc", "property": "plasma frequency and Fermi velocity", "method": {"name": "r²SCAN", "program": "The DFT code and BoltzTraP2 26.3.1", "known_error": "In our tests on 28 metals, its plasma frequencies missed the measured ones by 13% in the median and were mostly too high, most of all in the magnets Fe and FeSn, at 1.7 and 2.6 times the measured."}, "notes": ["BoltzTraP2 interpolated the bands from 95 irreducible k-points. The sums over the Fermi surface are at 300 K, without spin–orbit coupling. The plasma frequency is Drude's, unscreened. All electrons are taken to have one mean free path λ, which isn't calculated. Correlations that make electrons heavier are left out."], "structure": {"cell": {"a": 5.54, "c": 8.252}, "sites": [["Y", "4f", "1/3", "2/3", 0.0635], ["W", "2a", 0, 0, 0], ["Ir", "6h", 0.8295, 0.659, 0.25]], "relaxed_in": "r²SCAN", "starting_structure": "a guess, made by putting other elements into another crystal's structure, and relaxing or resizing it with learned potentials"}, "values": {"plasma_frequency_eV": 3.88, "rms_fermi_velocity_1e5_m_per_s": 3.69, "resistivity_times_mean_free_path_1e-16_ohm_m2": 13.1, "lowest_plasma_frequency_eV": 3.05, "highest_plasma_frequency_eV": 5.14, "resistivity_times_mean_free_path_along_best_axis_1e-16_ohm_m2": 7.81, "resistivity_times_mean_free_path_along_worst_axis_1e-16_ohm_m2": 19.9}, "ground_state": {"method": "r²SCAN", "program": "dft", "energy_above_hull_meV_per_atom": 0, "magnetic_order": "none"}, "notes_on_the_results": {"notes": ["The plasma frequency is 3.05 eV in the ab plane and 5.14 along c, with a root mean square of 3.88. On their own k-mesh, these sums have 0.77 states per eV and atom at the Fermi level.", "The resistivity times λ is 19.9 × 10⁻¹⁶ Ω m² in the ab plane and 7.81 along c, with a harmonic mean of 13.1."]}, "run_times": {"this_property": ["r²SCAN single point with band energies (12 atoms, 245 k-points, bands at 48 k-points): 23 s on 4 vCPUs (AMD EPYC).", "r²SCAN single point with band energies, 2 runs (12 atoms, 245 k-points): 11 s (bands at 95 k-points) and 18 s (bands at 320 k-points) on 16 vCPUs (AMD EPYC).", "BoltzTraP2, band interpolation and Boltzmann transport, 2 runs (12 atoms, 8 bands): 5 s (48 irreducible k-points) and 6 s (95 irreducible k-points) on 4 vCPUs (AMD EPYC).", "Together these used 10 vCPU-minutes."]}}